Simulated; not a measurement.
{"material": "Pnma PtSi(101) on P6₃/m PrBr₃(10-10)", "family": "metals on semiconductors and insulators", "design": {"substrate": "PrBr3", "film": "PtSi", "fit": 1}, "method": "One abrupt interface between two stoichiometric slabs in vacuum, at 0 K, with the film strained to the substrate. Indices are on the axes of each space group's standard setting. Each crystal was relaxed beforehand in r²SCAN+rVV10 in VASP. The learned potential PET-MAD ranked its faces and endings, and with D3 chose the arrangement, and but for magnetic metals and some other magnets set the film's thinning and inner displacements and each slab's far face, which DFT holds as they are. r²SCAN+rVV10 in our DFT code (PAW, 480 eV, dipole correction) relaxed up to 6 Å on each side of the interface, and the same atoms of each slab alone, for up to three pairs of endings. The values are those of the pair with the highest work of separation less the cost of its two cuts, which is the potential's less what the bare slabs gain in DFT. Band edges are those of the unstrained bulk crystals in HSE06, plus any spin–orbit shift from r²SCAN in VASP, lined up by the atoms' potentials in each slab's middle, and followed to the interface along any field there.", "check_against_measurements": {"summary": "The barriers were compared with published measurements on 249 pairs, whatever face was measured and with a pair's two barriers related by its measured gap, and were 0.45 eV off for electrons and 0.53 for holes (root mean square), with the largest misses on wide gaps. Their differences between two substrates under one metal beat predicting none, though for electrons only narrowly without the gaps of over 5 eV, but those between two metals on one substrate didn't: they were 0.44 eV off against 0.38, though 70% of those measured at 0.2 eV or more had the right sign. The works were compared with those of 62 pairs, mostly from liquid drops on ceramics or glass and then raised by 28% (the median by which the solid metals' calculated surface energies exceed their liquids' measured surface tensions), and were 0.76 J/m² too high on average, most of all on nitrides, SiC and diamond, and their differences were worse than predicting none (1.04 against 0.54 J/m²). The dipole is unchecked. Where two metals' barriers were calculated to differ by 0.65 eV or more, the measured difference was typically a third of that, so a ranking of metals is the calculation's, and may not hold in real contacts. The 25 electron barriers that were calculated at 0.6 eV or less, with 1.5 eV or more for holes, were 0.5 eV too low on average. About a fifth of the library was added after this comparison: most of its magnets, ordered alloys and semimetals, every crystal of over 24 atoms, and those with Pr, Nd or a noble gas. Eleven electron barriers with those metals, seven of them Cr's, were then 0.77 eV off, or 0.43 without Cr on BN, which was 2.2 eV too low. Three more were stopped unfinished.", "properties": {"electron barrier": {"bar": "missed, with an error in a change of substrate of 0.63 eV, against a bar of 0.40 and 1.31 for predicting no change", "least_change_taken_as_resolved": "0.65 eV"}, "hole barrier": {"bar": "missed, with an error in a change of substrate of 0.80 eV, against a bar of 0.40 and 1.71 for predicting no change", "least_change_taken_as_resolved": "0.8 eV"}}, "failed": {"a barrier's change between two metals on one substrate": "an error of 0.44 eV, against a bar of 0.40 and 0.38 for predicting no change", "work of separation": "an error in a change of 1.04 J/m², against a bar of 0.45 and 0.54 for predicting no change"}}, "known_limit": "Against measurements of liquid metals on crystals with a gap, this method's works of separation did worse than predicting no change. They are those of ideal, clean faces, and can be many times the measured ones, above all on diamond, SiC and nitrides.", "warnings": ["The 4f electrons of Pr are held in the core, as for a trivalent atom, by pslibrary's PAW files with an added f projector that was set by agreement with VASP.", "In real PrBr₃, 4f levels can lie inside this gap, which may then be narrower by over 1 eV, with a higher valence edge, and neither code has them.", "Nothing tests how far the two crystals would react in time, or whether this interface could be grown. Other faces, endings or oxygen contents can give very different values."], "substrate": {"formula": "PrBr3", "space_group": "P6_3/m", "lattice_lengths_A": [7.934, 7.934, 4.442], "face": "(10-10)", "cells_in_the_ending": 1, "outer_planes_before_relaxing": "Br, PrBr at 1.6 Å, Br at 2.0 Å", "on_the_relaxed_bare_face": "each element's outermost atom lies at a depth of 0.0 Å for Br and 1.8 Å for Pr", "hse06_gap_eV": 4.31, "r2scan_rvv10_gap_without_spin_orbit_coupling_eV": 3.87, "spin_orbit_coupling_included": true, "bare_ionisation_energy_eV": 7.69, "bare_electron_affinity_eV": 3.38}, "film": {"formula": "PtSi", "space_group": "Pnma", "lattice_lengths_A": [5.611, 3.606, 5.932], "face": "(101)", "cells_in_the_ending": 1, "outer_planes_before_relaxing": "Pt₂Si, Si at 0.9 Å, Si at 1.7 Å, Pt₂Si at 2.5 Å", "on_the_relaxed_bare_face": "each element's outermost atom lies at a depth of 0.0 Å for Si and 0.2 Å for Pt", "note": "The lattice lengths are the unstrained crystal's, and the bare levels the strained film's.", "bare_work_function_eV": 5.13}, "fit": "5 cells of PtSi(101) on 4 of PrBr₃(10-10), with [10-1] along [1-210], in 141.0 Å² and 216 atoms; the film is strained by −1.5% and −2.8% in the plane and +2.0% along its normal", "values": {"electron_barrier_eV": 1.21, "hole_barrier_eV": 3.1, "work_of_separation_J_per_m2": 0.4, "shortest_distance_across_A": 2.59, "interface_dipole_eV": 0.55}, "standard_errors": {}, "definitions": {"electron_barrier_eV": "The substrate's conduction edge less the Fermi level.", "hole_barrier_eV": "The Fermi level less the substrate's valence edge.", "work_of_separation_J_per_m2": "The energy to part the interface into two relaxed slabs, with the film still strained.", "shortest_distance_across_A": "The shortest distance between an atom of the substrate and one of the film.", "interface_dipole_eV": "How far joining raises the film's levels against the substrate's, from where a common vacuum level puts them."}, "search": ["the learned potential PET-MAD, with D3's dispersion, relaxed 32 placings, and has a work of separation of 0.47 J/m² for this one", "PrBr₃ ends, before relaxing and in one cell of its face, in Br, PrBr at 1.6 Å, Br at 2.0 Å", "PtSi ends, before relaxing and in one cell of its face, in Pt₂Si, Si at 0.9 Å, Si at 1.7 Å, Pt₂Si at 2.5 Å", "the potential has no spin, and was given La in place of Pr"], "other_endings": [], "bonding": "shortest distance across 2.59 Å (Pt–Br, the film's atom first); contacts within 1.17 times their covalent radii and 0.7 Å of both atoms' shortest: Pt–Br 2.8 per nm² at 2.59–2.68 Å, Pt–Pr 0.7 per nm² at 3.39 Å", "structure": {"cell_A": [[0.0, 7.934, 0.0], [-17.766, 0.0, 0.0], [0.0, 0.0, 46.08]], "symbols": "Br Br Pr Br Br Pr Br Br Br Br Pr Br Br Pr Br Br Br Br Pr Br Br Pr Br Br Br Br Pr Br Br Pr Br Br Br Br Pr Br Br Pr Br Br Br Br Pr Br Br Pr Br Br Br Br Pr Br Br Pr Br Br Br Br Pr Br Br Pr Br Br Br Br Pr Br Br Pr Br Br Br Br Pr Br Br Pr Br Br Br Br Pr Br Br Pr Br Br Br Br Pr Br Br Pr Br Br Pt Pt Si Si Si Si Pt Pt Pt Pt Si Si Si Si Pt Pt Pt Pt Si Si Si Si Pt Pt Pt Pt Si Si Si Si Pt Pt Pt Pt Si Si Si Si Pt Pt Pt Pt Si Si Si Si Pt Pt Pt Pt Si Si Si Si Pt Pt Pt Pt Si Si Si Si Pt Pt Pt Pt Si Si Si Si Pt Pt Pt Pt Si Si Si Si Pt Pt Pt Pt Si Si Si Si Pt Pt Pt Pt Si Si Si Si Pt Pt Pt Pt Si Si Si Si Pt Pt Pt Pt Si Si Si Si Pt Pt Pt Pt Si Si Si Si Pt Pt", "substrate_atoms": 96, "positions_from_the_learned_potential_A": [[-12.21, 4.94, 6.74], [-12.21, 1.82, 8.24], [-9.99, 3.99, 8.55], [-9.99, 7.06, 8.87], [-12.21, 4.8, 10.53], [-12.21, 7.91, 10.83], [-9.99, 2.07, 11.07], [-9.99, 6.67, 12.56], [-12.21, 1.26, 13.74], [-12.21, 5.83, 15.2], [-9.99, 0.0, 15.44], [-9.99, 3.13, 15.79], [-12.21, 0.84, 17.39], [-12.21, 3.97, 17.73], [-9.99, 6.07, 17.98], [-9.99, 2.71, 19.43], [-12.21, 5.23, 20.62], [-12.2, 1.89, 22.12], [-9.99, 3.99, 22.29], [-9.99, 7.13, 22.64], [-12.22, 4.82, 24.32], [-12.21, 0.01, 24.55], [-10.0, 2.09, 24.97], [-10.0, 6.73, 26.32], [-7.77, 4.94, 6.74], [-7.77, 1.82, 8.24], [-5.55, 3.99, 8.55], [-5.55, 7.06, 8.87], [-7.77, 4.8, 10.53], [-7.77, 7.91, 10.83], [-5.55, 2.07, 11.07], [-5.55, 6.67, 12.56], [-7.77, 1.26, 13.74], [-7.77, 5.83, 15.2], [-5.55, 0.0, 15.44], [-5.55, 3.13, 15.79], [-7.77, 0.84, 17.39], [-7.77, 3.97, 17.73], [-5.55, 6.07, 17.98], [-5.55, 2.71, 19.43], [-7.77, 5.23, 20.62], [-7.77, 1.88, 22.13], [-5.56, 3.98, 22.27], [-5.56, 7.11, 22.62], [-7.78, 4.82, 24.3], [-7.79, 7.93, 24.55], [-5.54, 2.06, 25.01], [-5.52, 6.67, 26.24], [-3.33, 4.94, 6.74], [-3.33, 1.82, 8.24], [-1.1, 3.99, 8.55], [-1.11, 7.06, 8.87], [-3.33, 4.8, 10.53], [-3.33, 7.91, 10.83], [-1.11, 2.07, 11.07], [-1.11, 6.67, 12.56], [-3.33, 1.26, 13.74], [-3.33, 5.83, 15.2], [-1.11, 0.0, 15.44], [-1.11, 3.13, 15.79], [-3.33, 0.84, 17.39], [-3.33, 3.97, 17.73], [-1.11, 6.07, 17.98], [-1.11, 2.71, 19.43], [-3.33, 5.23, 20.62], [-3.34, 1.86, 22.09], [-1.11, 3.97, 22.27], [-1.1, 7.1, 22.61], [-3.33, 4.8, 24.25], [-3.33, 7.91, 24.5], [-1.1, 2.05, 25.0], [-1.11, 6.66, 26.23], [-16.65, 4.94, 6.74], [-16.65, 1.82, 8.24], [-14.43, 3.99, 8.55], [-14.43, 7.06, 8.87], [-16.65, 4.8, 10.53], [-16.66, 7.91, 10.83], [-14.44, 2.07, 11.07], [-14.44, 6.67, 12.56], [-16.66, 1.26, 13.74], [-16.66, 5.83, 15.2], [-14.44, 0.0, 15.44], [-14.44, 3.13, 15.79], [-16.66, 0.84, 17.39], [-16.66, 3.97, 17.73], [-14.44, 6.07, 17.98], [-14.44, 2.71, 19.43], [-16.66, 5.23, 20.62], [-16.65, 1.87, 22.11], [-14.43, 3.98, 22.28], [-14.42, 7.11, 22.63], [-16.66, 4.82, 24.27], [-16.63, 7.92, 24.52], [-14.43, 2.09, 24.98], [-14.44, 6.74, 26.32], [-1.53, 0.51, 39.21], [-17.52, 4.46, 39.17], [-17.52, 2.09, 39.34], [-17.52, 6.77, 38.56], [-1.53, 4.69, 37.67], [-1.52, 1.4, 37.06], [-1.54, 6.96, 36.72], [-17.51, 2.95, 36.72], [-1.53, 4.61, 35.18], [-17.53, 0.65, 35.12], [-17.52, 6.22, 34.97], [-17.52, 2.95, 34.3], [-1.53, 0.92, 33.51], [-1.52, 5.6, 32.85], [-1.54, 3.23, 32.65], [-17.49, 7.21, 32.64], [-1.51, 0.89, 31.08], [-17.51, 4.87, 31.11], [-17.49, 2.49, 30.8], [-17.5, 7.13, 30.16], [-1.53, 5.1, 29.36], [-1.53, 1.87, 28.46], [-1.53, 7.44, 28.63], [-17.52, 3.4, 28.64], [-5.09, 0.51, 39.21], [-3.31, 4.46, 39.17], [-3.31, 2.09, 39.34], [-3.31, 6.77, 38.56], [-5.08, 4.69, 37.67], [-5.08, 1.4, 37.06], [-5.09, 6.96, 36.72], [-3.3, 2.95, 36.72], [-5.08, 4.61, 35.18], [-3.31, 0.65, 35.12], [-3.3, 6.22, 34.97], [-3.31, 2.95, 34.3], [-5.08, 0.92, 33.51], [-5.08, 5.6, 32.86], [-5.09, 3.22, 32.65], [-3.3, 7.22, 32.65], [-5.09, 0.9, 31.07], [-3.32, 4.88, 31.13], [-3.29, 2.48, 30.81], [-3.29, 7.13, 30.18], [-5.08, 5.08, 29.35], [-5.06, 1.87, 28.53], [-5.07, 7.42, 28.64], [-3.28, 3.42, 28.65], [-8.64, 0.51, 39.21], [-6.86, 4.46, 39.17], [-6.86, 2.09, 39.34], [-6.86, 6.77, 38.56], [-8.64, 4.69, 37.67], [-8.63, 1.4, 37.06], [-8.65, 6.96, 36.72], [-6.85, 2.95, 36.72], [-8.63, 4.61, 35.18], [-6.87, 0.65, 35.12], [-6.86, 6.22, 34.97], [-6.86, 2.95, 34.3], [-8.64, 0.92, 33.51], [-8.65, 5.6, 32.85], [-8.65, 3.24, 32.67], [-6.88, 7.21, 32.63], [-8.67, 0.91, 31.08], [-6.87, 4.88, 31.13], [-6.87, 2.48, 30.81], [-6.88, 7.14, 30.16], [-8.6, 5.05, 29.29], [-8.6, 1.83, 28.5], [-8.6, 7.38, 28.6], [-6.86, 3.4, 28.65], [-12.19, 0.51, 39.21], [-10.42, 4.46, 39.17], [-10.41, 2.09, 39.34], [-10.42, 6.77, 38.56], [-12.19, 4.69, 37.67], [-12.18, 1.4, 37.06], [-12.2, 6.96, 36.72], [-10.41, 2.95, 36.72], [-12.19, 4.61, 35.18], [-10.42, 0.65, 35.12], [-10.41, 6.22, 34.97], [-10.41, 2.95, 34.3], [-12.19, 0.92, 33.51], [-12.19, 5.59, 32.85], [-12.19, 3.23, 32.67], [-10.43, 7.21, 32.64], [-12.19, 0.92, 31.08], [-10.42, 4.88, 31.08], [-10.43, 2.49, 30.77], [-10.41, 7.14, 30.15], [-12.19, 5.04, 29.24], [-12.18, 1.83, 28.49], [-12.18, 7.37, 28.6], [-10.4, 3.37, 28.62], [-15.75, 0.51, 39.21], [-13.97, 4.46, 39.17], [-13.97, 2.09, 39.34], [-13.97, 6.77, 38.56], [-15.74, 4.69, 37.67], [-15.74, 1.4, 37.06], [-15.75, 6.96, 36.72], [-13.96, 2.95, 36.72], [-15.74, 4.61, 35.18], [-13.97, 0.65, 35.12], [-13.96, 6.22, 34.97], [-13.97, 2.95, 34.3], [-15.74, 0.92, 33.51], [-15.73, 5.59, 32.84], [-15.74, 3.23, 32.66], [-13.95, 7.2, 32.64], [-15.71, 0.91, 31.08], [-13.96, 4.86, 31.09], [-13.95, 2.49, 30.76], [-13.95, 7.12, 30.14], [-15.74, 5.05, 29.3], [-15.78, 1.83, 28.51], [-15.77, 7.38, 28.61], [-13.98, 3.37, 28.6]], "relaxed_positions_A": [[-12.21, 4.94, 6.74], [-12.21, 1.82, 8.24], [-9.99, 3.99, 8.55], [-9.99, 7.06, 8.87], [-12.21, 4.8, 10.53], [-12.21, 7.91, 10.83], [-9.99, 2.07, 11.07], [-9.99, 6.67, 12.56], [-12.21, 1.26, 13.74], [-12.21, 5.83, 15.2], [-9.99, 0.0, 15.44], [-9.99, 3.13, 15.79], [-12.21, 0.84, 17.39], [-12.21, 3.97, 17.73], [-9.99, 6.07, 17.98], [-9.99, 2.71, 19.43], [-12.21, 5.23, 20.62], [-12.21, 1.91, 22.22], [-10.01, 3.99, 22.37], [-10.05, 7.08, 22.75], [-12.23, 4.81, 24.41], [-12.22, -0.04, 24.95], [-9.95, 2.09, 24.94], [-9.76, 6.66, 26.25], [-7.77, 4.94, 6.74], [-7.77, 1.82, 8.24], [-5.55, 3.99, 8.55], [-5.55, 7.06, 8.87], [-7.77, 4.8, 10.53], [-7.77, 7.91, 10.83], [-5.55, 2.07, 11.07], [-5.55, 6.67, 12.56], [-7.77, 1.26, 13.74], [-7.77, 5.83, 15.2], [-5.55, 0.0, 15.44], [-5.55, 3.13, 15.79], [-7.77, 0.84, 17.39], [-7.77, 3.97, 17.73], [-5.55, 6.07, 17.98], [-5.55, 2.71, 19.43], [-7.77, 5.23, 20.62], [-7.8, 1.88, 22.08], [-5.56, 3.97, 22.28], [-5.58, 7.11, 22.53], [-7.7, 4.8, 24.25], [-7.75, 7.95, 24.57], [-5.49, 2.1, 24.86], [-5.4, 6.74, 26.11], [-3.33, 4.94, 6.74], [-3.33, 1.82, 8.24], [-1.1, 3.99, 8.55], [-1.11, 7.06, 8.87], [-3.33, 4.8, 10.53], [-3.33, 7.91, 10.83], [-1.11, 2.07, 11.07], [-1.11, 6.67, 12.56], [-3.33, 1.26, 13.74], [-3.33, 5.83, 15.2], [-1.11, 0.0, 15.44], [-1.11, 3.13, 15.79], [-3.33, 0.84, 17.39], [-3.33, 3.97, 17.73], [-1.11, 6.07, 17.98], [-1.11, 2.71, 19.43], [-3.33, 5.23, 20.62], [-3.34, 1.87, 21.97], [-1.11, 3.96, 22.27], [-1.1, 7.11, 22.49], [-3.32, 4.81, 24.17], [-3.33, 7.94, 24.35], [-1.15, 2.1, 24.84], [-1.2, 6.76, 26.1], [-16.65, 4.94, 6.74], [-16.65, 1.82, 8.24], [-14.43, 3.99, 8.55], [-14.43, 7.06, 8.87], [-16.65, 4.8, 10.53], [-16.66, 7.91, 10.83], [-14.44, 2.07, 11.07], [-14.44, 6.67, 12.56], [-16.66, 1.26, 13.74], [-16.66, 5.83, 15.2], [-14.44, 0.0, 15.44], [-14.44, 3.13, 15.79], [-16.66, 0.84, 17.39], [-16.66, 3.97, 17.73], [-14.44, 6.07, 17.98], [-14.44, 2.71, 19.43], [-16.66, 5.23, 20.62], [-16.63, 1.88, 22.03], [-14.41, 3.99, 22.36], [-14.37, 7.08, 22.72], [-16.73, 4.8, 24.21], [-16.69, 7.95, 24.46], [-14.51, 2.09, 24.94], [-14.73, 6.71, 26.25], [-1.49, 0.73, 39.03], [-17.48, 4.67, 38.98], [-17.48, 2.3, 39.15], [-17.48, 6.98, 38.37], [-1.49, 4.91, 37.49], [-1.48, 1.62, 36.87], [-1.5, 7.18, 36.53], [-17.47, 3.16, 36.53], [-1.48, 4.83, 34.99], [-17.48, 0.86, 34.94], [-17.48, 6.43, 34.79], [-17.48, 3.17, 34.11], [-1.49, 1.14, 33.32], [-1.48, 5.82, 32.67], [-1.49, 3.45, 32.49], [-17.47, 7.45, 32.45], [-1.47, 1.17, 30.88], [-17.48, 5.08, 30.95], [-17.45, 2.73, 30.6], [-17.44, 7.36, 29.98], [-1.49, 5.36, 29.17], [-1.49, 2.15, 28.32], [-1.46, 7.73, 28.49], [-17.48, 3.67, 28.44], [-5.04, 0.73, 39.03], [-3.27, 4.67, 38.98], [-3.26, 2.3, 39.15], [-3.27, 6.98, 38.37], [-5.04, 4.91, 37.49], [-5.03, 1.62, 36.87], [-5.05, 7.18, 36.53], [-3.26, 3.16, 36.53], [-5.04, 4.83, 34.99], [-3.27, 0.86, 34.94], [-3.26, 6.43, 34.79], [-3.27, 3.17, 34.11], [-5.04, 1.14, 33.32], [-5.04, 5.82, 32.67], [-5.04, 3.45, 32.49], [-3.26, 7.45, 32.44], [-5.06, 1.17, 30.88], [-3.27, 5.08, 30.94], [-3.27, 2.73, 30.6], [-3.26, 7.35, 29.96], [-5.04, 5.36, 29.17], [-5.03, 2.15, 28.31], [-5.06, 7.72, 28.49], [-3.26, 3.66, 28.45], [-8.6, 0.73, 39.03], [-6.82, 4.67, 38.98], [-6.82, 2.3, 39.15], [-6.82, 6.98, 38.37], [-8.59, 4.91, 37.49], [-8.59, 1.62, 36.87], [-8.6, 7.18, 36.53], [-6.81, 3.16, 36.53], [-8.59, 4.83, 34.99], [-6.82, 0.86, 34.94], [-6.82, 6.43, 34.79], [-6.82, 3.17, 34.11], [-8.6, 1.14, 33.32], [-8.6, 5.82, 32.65], [-8.61, 3.46, 32.48], [-6.82, 7.45, 32.45], [-8.65, 1.16, 30.9], [-6.82, 5.08, 30.93], [-6.86, 2.72, 30.59], [-6.87, 7.37, 29.97], [-8.54, 5.37, 29.14], [-8.55, 2.12, 28.17], [-8.59, 7.7, 28.41], [-6.81, 3.66, 28.44], [-12.15, 0.73, 39.03], [-10.37, 4.67, 38.98], [-10.37, 2.3, 39.15], [-10.37, 6.98, 38.37], [-12.15, 4.91, 37.49], [-12.14, 1.62, 36.87], [-12.16, 7.18, 36.53], [-10.36, 3.16, 36.53], [-12.14, 4.83, 34.99], [-10.38, 0.86, 34.94], [-10.37, 6.43, 34.79], [-10.37, 3.17, 34.11], [-12.15, 1.14, 33.32], [-12.15, 5.82, 32.65], [-12.15, 3.47, 32.49], [-10.37, 7.43, 32.45], [-12.14, 1.17, 30.9], [-10.39, 5.13, 30.85], [-10.39, 2.75, 30.56], [-10.43, 7.43, 29.95], [-12.15, 5.4, 28.99], [-12.13, 2.14, 28.14], [-12.15, 7.74, 28.34], [-10.33, 3.64, 28.41], [-15.7, 0.73, 39.03], [-13.93, 4.67, 38.98], [-13.92, 2.3, 39.15], [-13.93, 6.98, 38.37], [-15.7, 4.91, 37.49], [-15.69, 1.62, 36.87], [-15.71, 7.18, 36.53], [-13.92, 3.16, 36.53], [-15.7, 4.83, 34.99], [-13.93, 0.86, 34.94], [-13.92, 6.43, 34.79], [-13.93, 3.17, 34.11], [-15.7, 1.14, 33.32], [-15.69, 5.82, 32.65], [-15.69, 3.46, 32.48], [-13.92, 7.44, 32.45], [-15.66, 1.18, 30.89], [-13.9, 5.12, 30.87], [-13.89, 2.75, 30.57], [-13.84, 7.41, 29.96], [-15.74, 5.37, 29.16], [-15.72, 2.14, 28.25], [-15.68, 7.72, 28.46], [-13.92, 3.65, 28.42]], "largest_force_eV_per_A": 0.074}, "run_times": ["structure search with the learned potential PET-MAD and D3 (216 atoms): 331 s on 16 vCPUs (Intel Xeon).", "r²SCAN+rVV10 potentials and edges of a bulk crystal in our DFT code (8 atoms): 11 s on 16 vCPUs (Intel Xeon).", "HSE06 band edges of a bulk crystal in our DFT code (8 atoms): 16 s on 16 vCPUs (AMD EPYC).", "r²SCAN+rVV10 relaxation of a slab in our DFT code, 3 runs (96 to 216 atoms): 87 to 1,905 s each on 16 vCPUs (AMD EPYC, Intel Xeon).", "r²SCAN+rVV10 single point of a slab in our DFT code, 3 runs (96 to 216 atoms): 99 to 541 s each on 16 vCPUs (AMD EPYC, Intel Xeon)."]}